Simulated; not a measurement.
{"material": "R-3m YOF(0001) on I-42d CuPN₂(110)", "family": "junctions of semiconductors and insulators", "design": {"substrate": "CuPN2", "film": "YOF", "fit": 1}, "method": "One abrupt interface between two stoichiometric slabs in vacuum, at 0 K, with the film strained to the substrate. Indices are on the axes of each space group's standard setting. Each crystal was relaxed beforehand in r²SCAN+rVV10 in VASP. The learned potential PET-MAD ranked its faces and endings, and with D3 chose the arrangement, and but for magnetic metals and some other magnets set the film's thinning and inner displacements and each slab's far face, which DFT holds as they are. r²SCAN+rVV10 in our DFT code (PAW, 480 eV, dipole correction) relaxed up to 6 Å on each side of the interface, and the same atoms of each slab alone, for up to three pairs of endings. The values are those of the pair with the highest work of separation less the cost of its two cuts, which is the potential's less what the bare slabs gain in DFT. Band edges are those of the unstrained bulk crystals in HSE06, plus any spin–orbit shift from r²SCAN in VASP, lined up by the atoms' potentials in each slab's middle, and followed to the interface along any field there.", "check_against_measurements": {"summary": "The valence offsets were compared with published measurements on 103 pairs, whatever face was measured, and the conduction offsets on 40, many of them derived from measured gaps. They were 0.91 and 0.93 eV off (root mean square). Half of the valence offsets were within 0.38 eV, but 19 missed by over 1 eV, and the worst by 3.9 eV. Sorted afterwards, those with a face that is said to be made neutral by a partly filled plane, or with a warning of a field, did no better than predicting no change, and those with a gap of over 6 eV were about 1.2 eV off. The work and the dipole are unchecked. About a fifth of the library was added after this comparison: most of its magnets, ordered alloys and semimetals, every crystal of over 24 atoms, and those with Pr, Nd or a noble gas.", "properties": {"valence offset": {"bar": "missed, with a mean error in a change of 0.92 eV, against a bar of 0.35 and 1.76 for predicting no change", "least_change_taken_as_resolved": "0.95 eV"}, "conduction offset": {"bar": "missed, with a mean error in a change of 0.70 eV, against a bar of 0.35 and 1.42 for predicting no change", "least_change_taken_as_resolved": "0.95 eV"}}}, "known_limit": "Our DFT code often warns that a k-mesh, which is shifted off Γ, lacks the crystal's symmetry. For 107 bulk crystals with that warning, the HSE06 gaps were within 0.1 eV of VASP's. Its effect on the slabs is untested.", "warnings": ["Nothing tests how far the two crystals would react in time, or whether this interface could be grown. Other faces, endings or oxygen contents can give very different values."], "caution": "Some of these results are doubtful; see the notes after them.", "substrate": {"formula": "CuPN2", "space_group": "I-42d", "lattice_lengths_A": [4.45, 4.45, 7.667], "face": "(110)", "cells_in_the_ending": 1, "outer_planes_before_relaxing": "CuPN, N at 0.5 Å, CuPN at 1.8 Å, N at 2.1 Å", "on_the_relaxed_bare_face": "each element's outermost atom lies at a depth of 0.0 Å for N, 0.2 Å for Cu and 0.9 Å for P", "hse06_gap_eV": 3.29, "r2scan_rvv10_gap_without_spin_orbit_coupling_eV": 2.12, "spin_orbit_coupling_included": true, "bare_ionisation_energy_eV": 6.5, "bare_electron_affinity_eV": 3.21}, "film": {"formula": "YOF", "space_group": "R-3m", "lattice_lengths_A": [3.786, 3.786, 18.832], "face": "(0001)", "cells_in_the_ending": 1, "outer_planes_before_relaxing": "F, Y at 1.0 Å, O at 1.6 Å", "on_the_relaxed_bare_face": "each element's outermost atom lies at a depth of 0.0 Å for F, 1.1 Å for Y and 1.7 Å for O", "note": "The lattice lengths are the unstrained crystal's, and the bare levels the strained film's.", "hse06_gap_eV": 6.66, "r2scan_rvv10_gap_without_spin_orbit_coupling_eV": 5.47, "spin_orbit_coupling_included": true, "bare_ionisation_energy_eV": 7.63, "bare_electron_affinity_eV": 0.97}, "fit": "4 cells of YOF(0001) on 2 of CuPN₂(110), with [10-10] along [1-10], in 48.3 Å² and 168 atoms; the film is strained by +1.3% and −4.0% in the plane and +1.6% along its normal", "values": {"valence_offset_eV": -2.13, "conduction_offset_eV": 1.24, "work_of_separation_J_per_m2": 0.67, "shortest_distance_across_A": 1.67, "interface_dipole_eV": -1.0, "alignment": "straddling (type I), with the lower conduction edge in CuPN₂ and the higher valence edge in CuPN₂"}, "standard_errors": {}, "definitions": {"valence_offset_eV": "The film's valence edge less the substrate's.", "conduction_offset_eV": "The film's conduction edge less the substrate's.", "work_of_separation_J_per_m2": "The energy to part the interface into two relaxed slabs, with the film still strained.", "shortest_distance_across_A": "The shortest distance between an atom of the substrate and one of the film.", "interface_dipole_eV": "How far joining raises the film's levels against the substrate's, from where a common vacuum level puts them."}, "search": ["the learned potential PET-MAD, with D3's dispersion, relaxed 32 placings, and has a work of separation of 0.77 J/m² for this one", "CuPN₂ ends, before relaxing and in one cell of its face, in CuPN, N at 0.5 Å, CuPN at 1.8 Å, N at 2.1 Å", "YOF ends, before relaxing and in one cell of its face, in F, Y at 1.0 Å, O at 1.6 Å"], "other_endings": [], "bonding": "shortest distance across 1.67 Å (F–P, the film's atom first); contacts within 1.17 times their covalent radii and 0.7 Å of both atoms' shortest: F–P 2.1 per nm² at 1.67 Å, Y–N 4.1 per nm² at 2.49–2.78 Å, Y–Cu 2.1 per nm² at 3.27 Å", "structure": {"cell_A": [[3.993, 4.864, 0.0], [-5.926, 4.864, 0.0], [0.0, 0.0, 51.2]], "symbols": "N Cu P N N Cu P N N Cu P N N Cu P N N Cu P N N Cu P N N Cu P N N Cu P N N Cu P N N Cu P N N Cu P N N Cu P N N Cu P N N Cu P N N Cu P N N Cu P N N Cu P N N Cu P N N Cu P N N Cu P N N Cu P N N Cu P N N Cu P N N Cu P N F Y O O Y F F Y O O Y F F Y O O Y F F Y O O Y F F Y O O Y F F Y O O Y F F Y O O Y F F Y O O Y F F Y O O Y F F Y O O Y F F Y O O Y F F Y O O Y F", "substrate_atoms": 96, "positions_from_the_learned_potential_A": [[1.18, 3.25, 6.83], [-0.23, 2.08, 7.12], [1.59, 4.46, 7.68], [-1.91, 5.21, 7.59], [-4.38, 5.37, 8.62], [2.03, 2.5, 8.63], [-0.98, 4.86, 8.9], [-2.03, 8.1, 9.16], [-1.56, 5.68, 10.22], [1.51, 4.85, 10.44], [-0.48, 2.44, 10.46], [1.1, 2.83, 10.69], [-2.35, 7.71, 11.78], [-0.97, 4.86, 12.01], [-3.93, 7.3, 12.01], [-4.02, 5.68, 12.28], [1.42, 3.25, 13.32], [-0.48, 2.43, 13.59], [1.51, 4.86, 13.59], [-1.88, 5.27, 13.85], [-4.36, 5.27, 14.89], [-3.93, 7.3, 15.16], [-0.97, 4.86, 15.16], [-2.02, 8.11, 15.43], [-1.54, 5.68, 16.47], [1.51, 4.86, 16.73], [-0.48, 2.43, 16.73], [1.09, 2.83, 17.0], [-2.36, 7.7, 18.04], [-0.97, 4.86, 18.31], [-3.93, 7.3, 18.31], [-4.02, 5.68, 18.57], [1.42, 3.25, 19.61], [-0.48, 2.44, 19.87], [1.52, 4.87, 19.88], [-1.86, 5.27, 20.12], [-4.34, 5.27, 21.2], [1.97, 2.43, 21.47], [-0.95, 4.87, 21.43], [-2.06, 8.12, 21.66], [-1.55, 5.69, 22.71], [1.54, 4.94, 23.3], [-0.45, 2.42, 23.01], [1.1, 2.89, 23.34], [-2.34, 7.7, 24.29], [-5.51, 4.55, 24.72], [-3.84, 7.09, 24.52], [-4.0, 5.64, 25.05], [-3.78, 3.25, 6.83], [-1.2, 6.94, 7.12], [-3.37, 4.46, 7.68], [3.05, 5.21, 7.59], [0.58, 5.37, 8.62], [-2.93, 2.5, 8.63], [3.98, 4.86, 8.9], [-1.06, 3.24, 9.16], [-0.59, 0.81, 10.22], [-3.45, 4.85, 10.44], [-1.45, 7.3, 10.46], [0.13, 7.69, 10.69], [-1.39, 2.84, 11.78], [-1.93, 9.73, 12.01], [-2.96, 2.43, 12.01], [0.94, 5.68, 12.28], [-3.54, 3.25, 13.32], [-1.45, 7.3, 13.59], [-3.45, 4.86, 13.59], [3.08, 5.27, 13.85], [0.6, 5.27, 14.89], [-2.96, 2.43, 15.16], [-5.93, 4.86, 15.16], [-1.06, 3.25, 15.43], [-0.57, 0.81, 16.47], [-3.45, 4.86, 16.73], [-1.45, 7.3, 16.73], [0.12, 7.7, 17.0], [-1.39, 2.83, 18.04], [-5.93, 4.86, 18.31], [-2.96, 2.43, 18.31], [0.94, 5.68, 18.57], [-3.54, 3.25, 19.61], [-1.45, 7.31, 19.86], [-3.44, 4.87, 19.88], [3.09, 5.29, 20.11], [0.63, 5.27, 21.2], [-2.93, 2.42, 21.42], [0.0, 0.01, 21.43], [-1.03, 3.24, 21.68], [-0.57, 0.8, 22.74], [-3.41, 4.98, 23.22], [-1.48, 7.32, 22.97], [0.09, 7.82, 23.17], [-1.44, 2.78, 24.27], [-0.94, 4.71, 24.48], [1.1, 6.95, 24.12], [0.56, 5.81, 25.01], [0.28, 6.02, 44.37], [2.45, 5.63, 43.27], [1.1, 3.98, 42.68], [2.47, 5.66, 40.99], [-5.32, 5.23, 40.41], [0.31, 6.05, 39.33], [-2.33, 2.83, 37.98], [0.33, 6.07, 36.9], [2.45, 5.64, 36.32], [0.33, 6.08, 34.6], [2.46, 5.65, 34.03], [1.13, 4.02, 32.95], [2.49, 5.69, 31.57], [-5.23, 5.31, 30.54], [0.29, 6.06, 29.88], [-2.31, 2.82, 28.25], [0.36, 6.06, 27.55], [2.69, 5.7, 26.64], [-2.68, 8.45, 44.37], [-0.51, 8.07, 43.27], [-1.87, 6.42, 42.68], [-0.49, 8.09, 40.99], [-2.36, 2.8, 40.41], [-2.65, 8.48, 39.33], [-5.29, 5.26, 37.98], [-2.64, 8.5, 36.9], [-0.51, 8.07, 36.32], [-2.63, 8.51, 34.6], [-0.5, 8.08, 34.03], [-1.84, 6.45, 32.95], [-0.46, 8.12, 31.57], [-2.33, 2.84, 30.54], [-2.58, 8.55, 29.91], [-5.15, 5.41, 28.21], [-2.54, 8.63, 27.7], [-0.41, 8.1, 26.62], [-3.19, 4.8, 44.37], [-1.03, 4.42, 43.27], [-2.38, 2.77, 42.68], [-1.01, 4.44, 40.99], [1.12, 4.01, 40.41], [-3.17, 4.83, 39.33], [-1.81, 6.48, 37.98], [-3.15, 4.85, 36.9], [-1.02, 4.42, 36.32], [-3.14, 4.86, 34.6], [-1.02, 4.43, 34.03], [-2.35, 2.8, 32.95], [-0.98, 4.47, 31.57], [1.17, 4.09, 30.51], [-3.12, 4.84, 29.93], [-1.87, 6.54, 28.12], [-3.11, 4.8, 27.63], [-1.04, 4.4, 26.66], [-0.23, 2.37, 44.37], [-3.99, 6.85, 43.27], [-5.34, 5.2, 42.68], [-3.97, 6.88, 40.99], [-1.85, 6.45, 40.41], [-0.21, 2.4, 39.33], [1.15, 4.05, 37.98], [-0.19, 2.42, 36.9], [-3.99, 6.86, 36.32], [-0.18, 2.43, 34.6], [-3.98, 6.86, 34.03], [-5.32, 5.24, 32.95], [-3.92, 6.93, 31.55], [-1.79, 6.5, 30.48], [-0.19, 2.44, 29.95], [1.23, 4.07, 28.22], [-0.22, 2.48, 27.72], [1.68, 3.13, 25.84]], "relaxed_positions_A": [[1.18, 3.25, 6.83], [-0.23, 2.08, 7.12], [1.59, 4.46, 7.68], [-1.91, 5.21, 7.59], [-4.38, 5.37, 8.62], [2.03, 2.5, 8.63], [-0.98, 4.86, 8.9], [-2.03, 8.1, 9.16], [-1.56, 5.68, 10.22], [1.51, 4.85, 10.44], [-0.48, 2.44, 10.46], [1.1, 2.83, 10.69], [-2.35, 7.71, 11.78], [-0.97, 4.86, 12.01], [-3.93, 7.3, 12.01], [-4.02, 5.68, 12.28], [1.42, 3.25, 13.32], [-0.48, 2.43, 13.59], [1.51, 4.86, 13.59], [-1.88, 5.27, 13.85], [-4.36, 5.27, 14.89], [-3.93, 7.3, 15.16], [-0.97, 4.86, 15.16], [-2.02, 8.11, 15.43], [-1.54, 5.68, 16.47], [1.51, 4.86, 16.73], [-0.48, 2.43, 16.73], [1.09, 2.83, 17.0], [-2.36, 7.7, 18.04], [-0.97, 4.86, 18.31], [-3.93, 7.3, 18.31], [-4.02, 5.68, 18.57], [1.42, 3.25, 19.61], [-0.48, 2.44, 19.88], [1.52, 4.87, 19.88], [-1.86, 5.27, 20.12], [-4.34, 5.27, 21.2], [1.98, 2.41, 21.47], [-0.96, 4.87, 21.44], [-2.07, 8.13, 21.69], [-1.56, 5.71, 22.72], [1.52, 4.93, 23.29], [-0.45, 2.43, 23.04], [1.11, 2.89, 23.37], [-2.33, 7.71, 24.33], [-5.54, 4.61, 24.7], [-3.84, 7.1, 24.55], [-4.03, 5.67, 25.16], [-3.78, 3.25, 6.83], [-1.2, 6.94, 7.12], [-3.37, 4.46, 7.68], [3.05, 5.21, 7.59], [0.58, 5.37, 8.62], [-2.93, 2.5, 8.63], [3.98, 4.86, 8.9], [-1.06, 3.24, 9.16], [-0.59, 0.81, 10.22], [-3.45, 4.85, 10.44], [-1.45, 7.3, 10.46], [0.13, 7.69, 10.69], [-1.39, 2.84, 11.78], [-1.93, 9.73, 12.01], [-2.96, 2.43, 12.01], [0.94, 5.68, 12.28], [-3.54, 3.25, 13.32], [-1.45, 7.3, 13.59], [-3.45, 4.86, 13.59], [3.08, 5.27, 13.85], [0.6, 5.27, 14.89], [-2.96, 2.43, 15.16], [-5.93, 4.86, 15.16], [-1.06, 3.25, 15.43], [-0.57, 0.81, 16.47], [-3.45, 4.86, 16.73], [-1.45, 7.3, 16.73], [0.12, 7.7, 17.0], [-1.39, 2.83, 18.04], [-5.93, 4.86, 18.31], [-2.96, 2.43, 18.31], [0.94, 5.68, 18.57], [-3.54, 3.25, 19.61], [-1.45, 7.31, 19.87], [-3.44, 4.87, 19.89], [3.09, 5.28, 20.13], [0.63, 5.27, 21.21], [-2.92, 2.41, 21.42], [0.01, 0.02, 21.44], [-1.03, 3.25, 21.71], [-0.57, 0.81, 22.76], [-3.39, 4.96, 23.34], [-1.47, 7.33, 22.99], [0.1, 7.82, 23.21], [-1.42, 2.79, 24.32], [-0.92, 4.72, 24.51], [1.11, 6.94, 24.15], [0.56, 5.83, 25.09], [0.29, 5.99, 44.38], [2.45, 5.61, 43.28], [1.1, 3.96, 42.69], [2.47, 5.64, 41.0], [-5.32, 5.21, 40.42], [0.31, 6.02, 39.33], [-2.33, 2.81, 37.98], [0.33, 6.05, 36.91], [2.46, 5.62, 36.33], [0.34, 6.05, 34.61], [2.46, 5.63, 34.03], [1.13, 4.0, 32.95], [2.49, 5.67, 31.6], [-5.23, 5.29, 30.55], [0.3, 6.03, 29.92], [-2.31, 2.81, 28.29], [0.37, 6.04, 27.56], [2.67, 5.68, 26.71], [-2.68, 8.43, 44.38], [-0.51, 8.04, 43.28], [-1.87, 6.39, 42.69], [-0.49, 8.07, 41.0], [-2.36, 2.78, 40.42], [-2.65, 8.46, 39.33], [-5.29, 5.24, 37.98], [-2.63, 8.48, 36.91], [-0.51, 8.05, 36.33], [-2.63, 8.49, 34.61], [-0.5, 8.06, 34.03], [-1.84, 6.43, 32.95], [-0.47, 8.09, 31.61], [-2.33, 2.82, 30.55], [-2.57, 8.54, 29.94], [-5.14, 5.39, 28.25], [-2.53, 8.61, 27.7], [-0.42, 8.08, 26.67], [-3.19, 4.78, 44.38], [-1.03, 4.4, 43.28], [-2.38, 2.75, 42.69], [-1.01, 4.42, 41.0], [1.12, 3.99, 40.42], [-3.17, 4.81, 39.33], [-1.81, 6.46, 37.98], [-3.15, 4.83, 36.91], [-1.02, 4.4, 36.33], [-3.14, 4.84, 34.61], [-1.02, 4.41, 34.03], [-2.35, 2.78, 32.95], [-0.98, 4.45, 31.61], [1.18, 4.07, 30.52], [-3.12, 4.82, 29.96], [-1.87, 6.53, 28.16], [-3.11, 4.79, 27.64], [-1.03, 4.38, 26.74], [-0.23, 2.35, 44.38], [-3.99, 6.83, 43.28], [-5.34, 5.18, 42.69], [-3.97, 6.85, 41.0], [-1.85, 6.42, 40.42], [-0.2, 2.38, 39.33], [1.15, 4.03, 37.98], [-0.19, 2.4, 36.91], [-3.99, 6.83, 36.33], [-0.18, 2.41, 34.61], [-3.98, 6.84, 34.03], [-5.31, 5.21, 32.95], [-3.92, 6.91, 31.58], [-1.79, 6.48, 30.49], [-0.19, 2.42, 29.98], [1.24, 4.04, 28.27], [-0.21, 2.46, 27.74], [1.69, 3.2, 25.85]], "largest_force_eV_per_A": 0.067}, "notes_on_the_results": {"warnings": ["The joined cell has rearranged, moving an atom of F in YOF by 1.5 Å, and another search could end elsewhere."]}, "run_times": ["structure search with the learned potential PET-MAD and D3 (168 atoms): 554 s on 16 vCPUs (AMD EPYC).", "r²SCAN+rVV10 potentials and edges of a bulk crystal in our DFT code, 2 runs (6 to 8 atoms): 6 to 11 s each on 16 vCPUs (AMD EPYC).", "HSE06 band edges of a bulk crystal in our DFT code, 2 runs (6 to 8 atoms): 8 to 9 s each on 16 vCPUs (AMD EPYC).", "r²SCAN+rVV10 relaxation of a slab in our DFT code, 3 runs (72 to 168 atoms): 38 to 606 s each on 16 vCPUs (AMD EPYC).", "r²SCAN+rVV10 single point of a slab in our DFT code, 3 runs (72 to 168 atoms): 27 to 436 s each on 16 vCPUs (AMD EPYC, Intel Xeon)."]}